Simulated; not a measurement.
{"property": "binding of a point defect to a dislocation", "host": "Ir", "host_structure": "fcc", "dislocation": "1/2⟨110⟩ edge dislocation", "burgers_vector": "1/2⟨110⟩, 2.71 Å long", "line": "⟨112⟩", "glide_plane": "{111}", "defect": "interstitial Ir", "series": ["Interstitials at the 1/2⟨110⟩ edge dislocation in Ir, by defect", "Interstitial Ir at the dislocations of Ir, by dislocation", "Interstitial Ir at the 1/2⟨110⟩ edge dislocation in fcc elements, by host"], "definition": "The defect's energy in the perfect crystal less that at its best place found at the core, each over the same cell without it, so that a positive value means attraction. The defect is defined by the atoms added and removed, and may take any shape.", "cell": "A periodic cell of 744 atoms, 9.4 Å long along the line, has two straight dislocations of opposite sign. Each lies 24 Å from the nearest other, and the cell was strained to cancel its mean normal stresses across the line, which leaves shear stresses of up to 1.7 GPa. Like dislocations repeat every 42 Å on a glide plane, which makes a split or spread core narrower than a lone one. One dislocation takes the defect.", "method": "Plane-wave PAW DFT in our DFT code, at 0 K, with no vibrations or spin–orbit coupling. Every run has a cutoff of 330 eV (the middle of its fade, and below the program's default for many elements), with our DFT code's larger frozen core for Ir, and Gaussian smearing of 0.25 eV. PBEsol relaxed the structures, at its own lattice. The values in r²SCAN and RPBE are single points on those, scaled to each one's own volume. Each supercell's energy follows our DFT code's search for lower electronic states, magnetic ones included. The reference is a perfect supercell of 288 atoms with the same length along the line. Forces are under 0.02 eV/Å, with the atoms over 11 Å across the line from the defect held, on a 1×1×2 k-mesh that is shifted by a quarter step. Half-shifted meshes of 1×2×6 and 3×3×7 in the two cells, run from the same moments with no new search, change PBEsol's binding by -0.05 eV, which is added to each method's value. They also decide between places within 0.08 eV.", "search": "At the core the learned potential PET-MAD made 80 relaxations, from unlike hollows and other places and from random leaps. DFT relaxed 2 structures: the lowest of those. The perfect crystal was searched likewise, with 1 in DFT.", "known_errors": "This kind of calculation narrowly missed its check against measurements. r²SCAN gave 9 of 13 bindings within a factor of 1.5 (median error 18%), while H in Al, N in Fe, O in Ta and Ag in Al were 36 to 70% too weak. Differences between like cases had 13 of 16 signs right, but a median error of 53%, where 50% was allowed. That covers only the hosts Al, Fe, Ni, Cu, Ag, Ta and W. In a test with embedded-atom potentials, this cell bound a vacancy 16% more strongly in Al and 26% more strongly in Cu than a cell over twice as wide. In 5 DFT repeats, a line at least half as long again changed the binding by 0.015 eV (3%) on average. In 11 random cases, a search twice as wide and from another seed changed none by over 0.03 eV (3%). On nine bindings in Al, Cu, Mo and W, eight of them in smaller cells, r²SCAN in VASP differed by 0.012 eV (2%) on average, and by at most 0.035 eV (9%). On 27 in Al, Nb and Ta it differed by 0.029 eV (4%) on average, and most for Fe, whose moments differed too: by 0.12 eV (14%) in Ta, and by 0.23 eV in Nb, where our DFT code found no binding. In 58 tests of r²SCAN, PBEsol and RPBE on small cells, these settings gave forces within 0.5% of those at 600 eV with the default cores.", "doubts": ["Some of these results are doubtful; see the notes after them."], "binding_energy_eV": {"PBEsol": 8.12, "r²SCAN": 8.53, "RPBE": 7.59}, "agreement": "All find attraction. They span 0.94 eV, or 12% of their mean size.", "by_place": {"about": "PBEsol's binding at each unlike place that it relaxed, on the relaxations' mesh, plus the finer meshes' change of the best place's binding. So the other rows can be 0.1 eV off.", "columns": ["x from the core's middle (Å)", "y", "the clean site's volume (% over the crystal's)", "nearest atoms", "binding (eV)"], "rows": [[1.0, 1.3, 5.1, "a central Ir with 7 Ir at 2.43–2.96 Å", 8.12], [1.7, 2.1, 5.9, "a central Ir with 7 Ir at 2.31–2.90 Å", 7.65]]}, "structures_in_PBEsol": {"about": "Of the main states. Atoms are given in Å from the middle of the defect, with z along the line, and at the core y normal to {111}. The crystal's nearest neighbours are 2.71 Å apart. An interstitial's clean site is the six nearest atoms of the clean cell.", "clean_core": {"atoms_unlike_the_crystal's_by_common_neighbour_analysis_in_4.69_ang_of_line": {"hcp": 8, "other": 9}}, "at_the_core": {"ang_from_the_core's_middle": 1.7, "side": "away from the extra half-plane (stretched)", "clean_site's_Voronoi_volume_percent_over_the_crystal's": 5.1, "nearest_atoms": "a central Ir with 7 Ir at 2.43–2.96 Å", "host_atoms_that_moved_over_0.3_bonds": 3, "moment_added_to_the_cell_muB": 0.0, "atoms": ["Ir 0.49 0.00 -0.19", "Ir 0.10 0.11 2.23", "Ir -0.36 2.09 -1.08", "Ir -1.90 -0.13 -1.59", "Ir 0.06 -2.47 -0.20", "Ir -1.65 1.98 1.40", "Ir 2.40 -0.16 -1.78", "Ir 1.88 1.97 1.39", "Ir 0.18 0.11 -3.13", "Ir -3.33 -0.09 0.64", "Ir -2.44 -2.38 -0.23", "Ir -1.16 -2.43 2.14", "Ir 1.32 -2.39 2.15", "Ir 2.59 -2.33 -0.21", "Ir 3.56 -0.04 0.61", "Ir -1.16 -2.43 -2.59", "Ir -2.18 -0.27 3.04", "Ir 1.31 -2.38 -2.60", "Ir -3.05 2.11 -0.91", "Ir 2.41 -0.22 3.04", "Ir 3.31 2.15 -0.91"]}, "in_the_perfect_crystal": {"nearest_atoms": "14 Ir at 1.10–3.00 Å from the defect's middle", "host_atoms_that_moved_over_0.3_bonds": 1, "moment_added_to_the_cell_muB": 0.0, "atoms": ["Ir 0.75 0.66 -0.45", "Ir -0.75 -0.67 0.46", "Ir -1.35 0.00 -2.30", "Ir 1.35 -0.01 2.31", "Ir -1.36 2.21 0.78", "Ir 1.35 -2.21 -0.77", "Ir 2.97 -0.12 0.06", "Ir 1.45 -0.13 -2.59", "Ir -2.97 0.11 -0.05", "Ir -1.45 0.12 2.60", "Ir 1.42 2.44 0.98", "Ir -1.43 -2.44 -0.98", "Ir -0.17 2.45 -1.71", "Ir 0.16 -2.46 1.72", "Ir 2.73 2.22 -1.56", "Ir -2.73 -2.23 1.57", "Ir -0.01 2.24 3.16", "Ir 0.01 -2.25 -3.15", "Ir -2.76 2.24 -1.57", "Ir 2.76 -2.25 1.57"]}}, "notes_on_the_results": {"doubts": ["A self-interstitial's strain reaches much farther than those of the solutes on which the cells were tested. A dislocation with an edge component can absorb it as a step of climb, so the value is for one in each cell's length of line."]}, "run_times": ["PBEsol relaxation of the host alone in the dipole's cell, with a search for lower electronic states, in our DFT code (744 atoms): 332 s on one H200.", "a search of a defect's sites and shapes, with the learned potential PET-MAD, 2 runs (288 to 744 atoms): 357 to 576 s each on 16 vCPUs (AMD EPYC).", "PBEsol relaxation of the defect in the dipole's cell, with a search for lower electronic states, in our DFT code, 2 runs (745 atoms): 354 to 378 s each on one H100.", "PBEsol single point of the host alone in the dipole's cell, on a finer mesh, in our DFT code, 2 runs (744 atoms): 140 to 432 s each on one H100.", "PBEsol single point of the defect in the dipole's cell, on a finer mesh, in our DFT code, which lacked memory, which ended unfinished: 647 s on 32 vCPUs (AMD EPYC).", "PBEsol single point of the defect in the dipole's cell, on a finer mesh, in our DFT code (745 atoms): 141 s on one H100.", "r²SCAN single point of the defect in the dipole's cell, with a search for lower electronic states, in our DFT code (745 atoms): 500 s on one H100.", "r²SCAN single point of the host alone in the dipole's cell, with a search for lower electronic states, in our DFT code (744 atoms): 437 s on one H100.", "RPBE single point of the defect in the dipole's cell, with a search for lower electronic states, in our DFT code (745 atoms): 277 s on one H100.", "RPBE single point of the host alone in the dipole's cell, with a search for lower electronic states, in our DFT code (744 atoms): 259 s on one H100.", "PBEsol relaxation of the host alone in the perfect supercell, with a search for lower electronic states, in our DFT code (288 atoms): 1,248 s on 16 vCPUs (AMD EPYC).", "PBEsol relaxation of the defect in the perfect supercell, with a search for lower electronic states, in our DFT code (289 atoms): 52 s on one H100.", "PBEsol single point of the host alone in the perfect supercell, on a finer mesh, in our DFT code (288 atoms): 49 s on one H200.", "PBEsol single point of the defect in the perfect supercell, on a finer mesh, in our DFT code (289 atoms): 67 s on one H100.", "r²SCAN single point of the defect in the perfect supercell, with a search for lower electronic states, in our DFT code (289 atoms): 57 s on one H100.", "r²SCAN single point of the host alone in the perfect supercell, with a search for lower electronic states, in our DFT code (288 atoms): 2,017 s on 16 vCPUs (AMD EPYC).", "RPBE single point of the defect in the perfect supercell, with a search for lower electronic states, in our DFT code (289 atoms): 39 s on one H100.", "RPBE single point of the host alone in the perfect supercell, with a search for lower electronic states, in our DFT code (288 atoms): 1,355 s on 16 vCPUs (AMD EPYC)."]}